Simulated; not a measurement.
{"formula": "Ba2Ag2NpS5", "space_group": "C2/m", "property": "effective masses", "method": {"name": "r²SCAN+rVV10 without spin–orbit coupling or phonons, as the bare bands' conductivity masses, averaged over each edge's carriers at 300 K", "program": "The DFT code and BoltzTraP2 26.3.1", "known_error": "We have no test on magnets or on bands as narrow as its electrons', whose masses depend strongly on the functional, and whose real carriers often hop as small polarons."}, "notes": ["A carrier's mass is the harmonic mean over directions.", "The distance to the next band is the least at one k-point, among the states within 0.1 eV of the edge.", "A density-of-states mass is that of one band with both spins which would hold as many carriers.", "The moments are held in their order, which a real crystal may have lost at 300 K. Another order, even of nearly the same energy, can halve or double a heavy mass.", "In reality an actinide's 5f bands are much changed by spin–orbit coupling and by correlation, which are left out, so the figures for any edge that is made of them are only a rough guide.", "Coordinates of k are in the reciprocal axes of the conventional cell.", "The remaining notes are on the crystal's structure and ground state.", "A partly filled 5f shell has several states in r²SCAN, and a calculation can end in one that is up to 0.1 eV per atom above the lowest, with another gap and another ranking of the magnetic orders.", "The ground state's moments on neptunium are the spins alone, without the orbital moments that spin–orbit coupling brings. The real moments on neptunium, and their order, may be quite different, or they may vanish.", "r²SCAN puts the filled 5f levels of neptunium too high and the empty ones too low, so the real gap may be much wider than r²SCAN's.", "r²SCAN+rVV10 can choose the wrong magnetic order, or give one to a crystal that really has none."], "caution": "Some of these results are doubtful; see the notes after them.", "values": {"electron_mass_mₑ": 4.7, "electron_masses_by_direction_mₑ": {"at 13° from the normal to the ab plane": 3.0, "along b": 5.4, "at 13° from a": 8.6}, "electron_density_of_states_mass_mₑ": 4.8, "effective_density_of_conduction_states_at_300_K_per_cm3": 2.7e+20, "conduction_bottom_at": "zone-boundary point k = (0.5, 0.5, 0)", "distance_to_the_next_conduction_band_of_its_spin_eV": 0.0, "distance_to_the_conduction_bottom_of_the_other_spin_eV": 0.76, "hole_mass_mₑ": 1.1, "hole_masses_by_direction_mₑ": {"along b": 0.53, "at 4° from c": 1.8, "at 4° from the normal to the bc plane": 2.5}, "hole_density_of_states_mass_mₑ": 0.79, "effective_density_of_valence_states_at_300_K_per_cm3": 1.8e+19, "valence_top_at": "Γ", "distance_to_the_next_valence_band_of_its_spin_eV": 0.19, "distance_to_the_valence_top_of_the_other_spin_eV": 0.1}, "structure": {"cell": {"a": 13.854, "b": 4.179, "c": 9.883, "beta": 118.88}, "sites": [["Ag", "4i", 0.422, 0, 0.6811], ["Ba", "4i", 0.1672, 0, 0.7224], ["Np", "2a", 0, 0, 0], ["S", "2d", 0, 0.5, 0.5], ["S", "4i", 0.1663, 0, 0.2896], ["S", "4i", 0.3911, 0, 0.0565]], "relaxed_in": "r²SCAN+rVV10", "starting_structure": "a guess, made by putting other elements into another crystal's structure, and relaxing or resizing it with learned potentials"}, "ground_state": {"method": "r²SCAN+rVV10", "program": "dft", "energy_above_hull_meV_per_atom": 0, "magnetic_order": "ferromagnetic", "kind_of_order_is_decided_in_this_method": false}, "notes_on_the_results": {"notes": ["The gap of these bands, 0.80 eV, is well under HSE06's, 1.65, so their edges may be other states than the real ones, or have other shapes.", "The remaining notes are on the crystal's structure and ground state.", "The magnetic order is undecided, since the lowest states are too close to rank with confidence.", "The magnetic order is in doubt, since the runs that ranked the orders may have filled the orbitals differently."]}, "run_times": {"this_property": ["r²SCAN+rVV10 single point with band energies, 5 runs (10 atoms, 144 k-points, spin-polarised): from 55 s (bands at 69 k-points) to 2.4 min (bands at 320 k-points) on 16 vCPUs, summing to 8.0 min.", "BoltzTraP2, band interpolation and Boltzmann transport (10 atoms, 8 bands, 582 irreducible k-points): 11 s on 4 vCPUs (AMD EPYC).", "Together these used 2.1 vCPU-hours."]}}